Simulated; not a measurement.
{"material": "P4mm PbTiO₃(210) on P6₃/mmc LiO(10-10)", "family": "junctions of semiconductors and insulators", "design": {"substrate": "LiO", "film": "PbTiO3", "fit": 1}, "method": "One abrupt interface between two stoichiometric slabs in vacuum, at 0 K, with the film strained to the substrate. Indices are on the axes of each space group's standard setting. Each crystal was relaxed beforehand in r²SCAN+rVV10 in VASP. The learned potential PET-MAD ranked its faces and endings, and with D3 chose the arrangement, and but for magnetic metals and some other magnets set the film's thinning and inner displacements and each slab's far face, which DFT holds as they are. r²SCAN+rVV10 in our DFT code (PAW, 480 eV, dipole correction) relaxed up to 6 Å on each side of the interface, and the same atoms of each slab alone, for up to three pairs of endings. The values are those of the pair with the highest work of separation less the cost of its two cuts, which is the potential's less what the bare slabs gain in DFT. Band edges are those of the unstrained bulk crystals in HSE06, plus any spin–orbit shift from r²SCAN in VASP, lined up by the atoms' potentials in each slab's middle, and followed to the interface along any field there.", "check_against_measurements": {"summary": "The valence offsets were compared with published measurements on 103 pairs, whatever face was measured, and the conduction offsets on 40, many of them derived from measured gaps. They were 0.91 and 0.93 eV off (root mean square). Half of the valence offsets were within 0.38 eV, but 19 missed by over 1 eV, and the worst by 3.9 eV. Sorted afterwards, those with a face that is said to be made neutral by a partly filled plane, or with a warning of a field, did no better than predicting no change, and those with a gap of over 6 eV were about 1.2 eV off. The work and the dipole are unchecked. About a fifth of the library was added after this comparison: most of its magnets, ordered alloys and semimetals, every crystal of over 24 atoms, and those with Pr, Nd or a noble gas.", "properties": {"valence offset": {"bar": "missed, with a mean error in a change of 0.92 eV, against a bar of 0.35 and 1.76 for predicting no change", "least_change_taken_as_resolved": "0.95 eV"}, "conduction offset": {"bar": "missed, with a mean error in a change of 0.70 eV, against a bar of 0.35 and 1.42 for predicting no change", "least_change_taken_as_resolved": "0.95 eV"}}}, "warnings": ["Nothing tests how far the two crystals would react in time, or whether this interface could be grown. Other faces, endings or oxygen contents can give very different values."], "caution": "Some of these results are doubtful; see the notes after them.", "substrate": {"formula": "LiO", "space_group": "P6_3/mmc", "lattice_lengths_A": [3.1, 3.1, 7.562], "face": "(10-10)", "cells_in_the_ending": 1, "outer_planes_before_relaxing": "Li, O₂ at 0.9 Å, Li₂ at 1.8 Å, LiO₂ at 2.7 Å", "on_the_relaxed_bare_face": "each element's outermost atom lies at a depth of 0.0 Å for Li and 0.7 Å for O", "hse06_gap_eV": 4.36, "r2scan_rvv10_gap_without_spin_orbit_coupling_eV": 2.72, "spin_orbit_coupling_included": false, "bare_ionisation_energy_eV": 4.74, "bare_electron_affinity_eV": 0.38}, "film": {"formula": "PbTiO3", "space_group": "P4mm", "lattice_lengths_A": [3.895, 3.895, 4.133], "face": "(210)", "cells_in_the_ending": 1, "outer_planes_before_relaxing": "TiO₂, PbO at 0.9 Å, TiO₂ at 1.7 Å, PbO at 2.6 Å", "on_the_relaxed_bare_face": "each element's outermost atom lies at a depth of 0.0 Å for O, 0.6 Å for Ti and 1.2 Å for Pb", "note": "The lattice lengths are the unstrained crystal's, and the bare levels the strained film's.", "hse06_gap_eV": 2.86, "r2scan_rvv10_gap_without_spin_orbit_coupling_eV": 2.0, "spin_orbit_coupling_included": true, "bare_ionisation_energy_eV": 6.02, "bare_electron_affinity_eV": 3.16}, "fit": "2 cells of PbTiO₃(210) on 3 of LiO(10-10), with [001] along [1-21-3], in 70.3 Å² and 254 atoms; the film is strained by +2.1% and −4.3% in the plane and +1.1% along its normal", "values": {"valence_offset_eV": 1.03, "conduction_offset_eV": -0.47, "work_of_separation_J_per_m2": 0.9, "shortest_distance_across_A": 1.82, "interface_dipole_eV": 2.31, "alignment": "straddling (type I), with the lower conduction edge in PbTiO₃ and the higher valence edge in PbTiO₃"}, "standard_errors": {}, "definitions": {"valence_offset_eV": "The film's valence edge less the substrate's.", "conduction_offset_eV": "The film's conduction edge less the substrate's.", "work_of_separation_J_per_m2": "The energy to part the interface into two relaxed slabs, with the film still strained.", "shortest_distance_across_A": "The shortest distance between an atom of the substrate and one of the film.", "interface_dipole_eV": "How far joining raises the film's levels against the substrate's, from where a common vacuum level puts them."}, "search": ["the learned potential PET-MAD, with D3's dispersion, relaxed 32 placings of 2 pairs of endings, and has a work of separation of 1.00 J/m² for this one", "LiO ends, before relaxing and in one cell of its face, in Li, O₂ at 0.9 Å, Li₂ at 1.8 Å, LiO₂ at 2.7 Å", "PbTiO₃ ends, before relaxing and in one cell of its face, in TiO₂, PbO at 0.9 Å, TiO₂ at 1.7 Å, PbO at 2.6 Å"], "other_endings": ["in the same DFT with PbTiO₃ ending in PbO, TiO₂ at 0.9 Å, PbO at 1.7 Å, TiO₂ at 2.6 Å, which ranks 0.48 J/m² behind: valence offset −0.62 eV, conduction offset −2.13 eV, dipole +0.54 eV and work of separation 0.42 J/m², with a bare ionisation energy of 5.90 eV for PbTiO₃ and O–Li nearest across (its joined cell's furthest atom, of Pb, moved 0.91 Å)"], "bonding": "shortest distance across 1.82 Å (O–Li, the film's atom first); contacts within 1.17 times their covalent radii and 0.7 Å of both atoms' shortest: O–Li 5.7 per nm² at 1.82–2.19 Å, Ti–O 2.8 per nm² at 2.00–2.01 Å", "structure": {"cell_A": [[3.1, 7.562, 0.0], [-9.301, 0.0, 0.0], [0.0, 0.0, 50.4]], "symbols": "Li O O Li Li Li O O Li O O Li Li Li O O Li O O Li Li Li O O Li O O Li Li Li O O Li O O Li Li Li O O Li O O Li Li O O Li Li O O Li Li Li O O Li O O Li Li Li O O Li O O Li Li Li O O Li O O Li Li Li O O Li O O Li Li Li O O Li O O Li Li O O Li Li O O Li Li Li O O Li O O Li Li Li O O Li O O Li Li Li O O Li O O Li Li Li O O Li O O Li Li Li O O Li O O Li Li O O Li Pb O Ti O O Pb O Ti O O Pb O Ti O O Pb O Ti O O Pb O Ti O O Pb O Ti O O Pb O Ti O O Pb O Ti O O Pb O Ti O O Pb O Ti O O Pb O Ti O O Pb O Ti O O Pb O Ti O O Pb O Ti O O Pb O Ti O O Pb O Ti O O Pb O Ti O O Pb O Ti O O Pb O Ti O O Pb O Ti O O Pb O Ti O O Pb O Ti O O", "substrate_atoms": 144, "positions_from_the_learned_potential_A": [[-4.64, 5.67, 6.81], [-6.19, 4.9, 7.53], [-6.19, 6.44, 7.52], [-4.65, 0.04, 8.49], [-4.66, 3.74, 8.5], [-3.1, 5.67, 9.31], [-3.1, 2.65, 9.24], [-3.1, 1.13, 9.24], [-4.65, 1.89, 10.14], [-4.65, 4.91, 10.18], [-4.65, 6.43, 10.18], [-3.1, 0.03, 11.06], [-3.1, 3.76, 11.07], [-4.65, 5.67, 11.95], [-4.65, 2.66, 11.95], [-4.65, 1.12, 11.95], [-6.2, 1.89, 12.85], [-6.2, 4.9, 12.85], [-6.2, 6.44, 12.85], [-4.65, 0.0, 13.74], [-4.65, 3.78, 13.74], [-3.1, 5.67, 14.64], [-3.1, 2.66, 14.64], [-3.1, 1.12, 14.64], [-4.65, 1.89, 15.53], [-4.65, 4.9, 15.53], [-4.65, 6.44, 15.53], [-3.1, 0.0, 16.43], [-3.1, 3.78, 16.43], [-4.65, 5.67, 17.32], [-4.65, 2.66, 17.32], [-4.65, 1.12, 17.32], [-6.19, 1.89, 18.19], [-6.2, 4.91, 18.22], [-6.2, 6.44, 18.22], [-1.56, 7.52, 19.06], [-4.66, 3.78, 19.12], [-3.12, 5.72, 19.95], [-3.12, 2.66, 20.09], [-3.08, 1.13, 20.09], [-4.66, 1.81, 20.9], [-4.68, 4.87, 20.92], [-4.63, 6.39, 20.92], [-3.1, 7.56, 21.76], [-6.35, 3.88, 21.67], [-4.9, 1.29, 22.77], [-4.04, 0.14, 23.21], [-6.57, 1.63, 23.93], [-1.54, 5.67, 6.81], [-3.09, 4.9, 7.53], [-3.09, 6.44, 7.52], [-1.55, 0.04, 8.49], [-1.56, 3.74, 8.5], [0.0, 5.67, 9.31], [-0.0, 2.65, 9.24], [0.0, 1.13, 9.24], [-1.55, 1.89, 10.14], [-1.55, 4.91, 10.18], [-1.55, 6.43, 10.18], [0.0, 0.03, 11.06], [-0.0, 3.76, 11.07], [-1.55, 5.67, 11.95], [-1.55, 2.66, 11.95], [-1.55, 1.12, 11.95], [-3.1, 1.89, 12.85], [-3.1, 4.9, 12.85], [-3.1, 6.44, 12.85], [-1.55, 0.0, 13.74], [-1.55, 3.78, 13.74], [-0.0, 5.67, 14.64], [-0.0, 2.66, 14.64], [-0.0, 1.12, 14.64], [-1.55, 1.89, 15.53], [-1.55, 4.9, 15.53], [-1.55, 6.44, 15.53], [-0.0, 0.0, 16.43], [-0.0, 3.78, 16.43], [-1.55, 5.67, 17.32], [-1.55, 2.66, 17.32], [-1.55, 1.12, 17.32], [-3.1, 1.89, 18.25], [-3.11, 4.91, 18.19], [-3.11, 6.44, 18.18], [-1.55, 0.02, 19.13], [-1.56, 3.83, 19.08], [0.02, 5.64, 19.94], [-0.02, 2.67, 19.99], [-0.05, 1.14, 20.02], [-1.55, 1.99, 20.92], [-1.52, 4.92, 20.79], [-1.58, 6.43, 20.74], [-0.1, 7.17, 21.64], [-3.04, 4.16, 21.64], [-2.42, 3.55, 23.29], [-1.34, 2.64, 22.82], [-3.17, 1.87, 23.38], [1.56, 5.67, 6.81], [0.01, 4.9, 7.53], [0.01, 6.44, 7.52], [-7.75, 0.04, 8.49], [-7.76, 3.74, 8.5], [-6.2, 5.67, 9.31], [-6.2, 2.65, 9.24], [-6.2, 1.13, 9.24], [-7.75, 1.89, 10.14], [1.55, 4.91, 10.18], [1.55, 6.43, 10.18], [-6.2, 0.03, 11.06], [-6.2, 3.76, 11.07], [1.55, 5.67, 11.95], [-7.75, 2.66, 11.95], [-7.75, 1.12, 11.95], [0.0, 1.89, 12.85], [0.0, 4.9, 12.85], [0.0, 6.44, 12.85], [-7.75, 0.0, 13.74], [1.55, 3.78, 13.74], [-6.2, 5.67, 14.64], [-6.2, 2.66, 14.64], [-6.2, 1.12, 14.64], [-7.75, 1.89, 15.53], [1.55, 4.9, 15.53], [1.55, 6.44, 15.53], [-6.2, 0.0, 16.43], [-6.2, 3.78, 16.43], [1.55, 5.67, 17.32], [-7.75, 2.66, 17.32], [-7.75, 1.12, 17.32], [-0.01, 1.9, 18.2], [0.01, 4.9, 18.18], [0.01, 6.44, 18.19], [-4.66, 7.54, 19.07], [-7.74, 3.8, 19.06], [-6.21, 5.67, 20.01], [-6.16, 2.65, 19.99], [-6.19, 1.12, 19.97], [-7.74, 1.89, 20.79], [1.53, 4.96, 20.93], [1.57, 6.48, 20.94], [-6.03, 7.43, 21.67], [0.01, 3.86, 21.71], [-7.63, 2.64, 22.51], [-7.8, 1.13, 22.53], [0.33, 2.12, 23.64], [-0.8, 0.93, 43.22], [-5.22, 0.42, 43.59], [-3.91, 0.18, 42.46], [-2.93, 1.74, 42.58], [-6.17, 5.57, 42.54], [-5.34, 3.41, 42.29], [0.84, 6.71, 42.1], [2.43, 6.17, 40.96], [-0.14, 0.39, 41.0], [-4.76, 0.28, 40.83], [-2.33, 1.81, 39.85], [-5.57, 5.23, 39.92], [-5.48, 0.97, 39.12], [-4.75, 2.58, 39.08], [1.4, 6.36, 39.13], [-8.52, 0.35, 38.25], [-0.92, 7.46, 38.25], [0.76, 7.0, 37.36], [-1.71, 1.09, 37.36], [-4.77, 4.82, 37.35], [-3.87, 2.62, 36.49], [2.18, 5.94, 36.49], [-5.44, 5.48, 35.6], [-4.81, 7.14, 35.6], [-0.12, 7.09, 35.59], [-0.77, 1.11, 34.73], [-5.57, 0.65, 34.73], [-3.89, 0.19, 33.84], [-3.26, 1.84, 33.84], [-6.32, 5.57, 33.83], [-5.42, 3.37, 32.97], [0.63, 6.7, 32.97], [2.31, 6.24, 32.08], [-0.16, 0.33, 32.08], [-4.77, 0.28, 32.07], [-2.32, 1.86, 31.21], [-5.57, 5.19, 31.21], [-5.44, 0.95, 30.32], [-4.81, 2.6, 30.32], [1.43, 6.33, 30.31], [-8.56, 0.35, 29.43], [-0.89, 7.44, 29.47], [0.71, 6.93, 28.57], [-1.67, 1.03, 28.46], [-6.25, 1.01, 28.56], [-4.1, 2.67, 27.67], [2.19, 5.91, 27.72], [-5.52, 5.56, 26.57], [-4.78, 7.19, 26.89], [-0.09, 7.03, 26.74], [-0.94, 0.94, 26.13], [-5.67, 0.77, 25.76], [-4.12, 0.14, 25.22], [-3.1, 1.67, 25.2], [-6.48, 5.79, 25.12], [0.75, 4.71, 43.22], [-3.67, 4.2, 43.59], [-2.36, 3.96, 42.46], [-1.38, 5.52, 42.58], [-7.72, 1.78, 42.54], [-3.79, 7.19, 42.29], [-0.72, 2.93, 42.1], [0.88, 2.39, 40.96], [1.41, 4.17, 41.0], [-3.21, 4.06, 40.83], [-0.78, 5.59, 39.85], [-7.12, 1.45, 39.92], [-3.93, 4.75, 39.12], [-3.2, 6.36, 39.08], [-0.15, 2.58, 39.13], [-6.97, 4.13, 38.25], [-2.47, 3.67, 38.25], [-0.79, 3.21, 37.36], [-0.16, 4.87, 37.36], [-6.32, 1.04, 37.35], [-2.32, 6.4, 36.49], [0.63, 2.16, 36.49], [-6.99, 1.7, 35.6], [-6.36, 3.35, 35.6], [-1.67, 3.3, 35.59], [0.78, 4.89, 34.73], [-4.02, 4.43, 34.73], [-2.34, 3.97, 33.84], [-1.71, 5.62, 33.84], [-7.87, 1.79, 33.83], [-3.87, 7.16, 32.97], [-0.92, 2.92, 32.97], [0.76, 2.46, 32.08], [1.39, 4.11, 32.08], [-3.22, 4.06, 32.07], [-0.77, 5.64, 31.21], [-7.12, 1.41, 31.21], [-3.89, 4.73, 30.32], [-3.26, 6.38, 30.32], [-0.12, 2.55, 30.31], [-6.94, 4.14, 29.38], [-2.44, 3.67, 29.45], [-0.8, 3.24, 28.59], [-0.11, 4.86, 28.57], [-4.69, 4.8, 28.57], [-2.59, 6.41, 27.79], [0.65, 2.17, 27.83], [-7.15, 1.75, 26.72], [-6.32, 3.39, 26.87], [-1.51, 3.34, 26.67], [0.9, 4.75, 25.95], [-3.96, 4.56, 25.86], [-2.37, 4.11, 25.2], [-1.5, 5.66, 24.98], [-8.08, 2.03, 25.23]], "relaxed_positions_A": [[-4.64, 5.67, 6.81], [-6.19, 4.9, 7.53], [-6.19, 6.44, 7.52], [-4.65, 0.04, 8.49], [-4.66, 3.74, 8.5], [-3.1, 5.67, 9.31], [-3.1, 2.65, 9.24], [-3.1, 1.13, 9.24], [-4.65, 1.89, 10.14], [-4.65, 4.91, 10.18], [-4.65, 6.43, 10.18], [-3.1, 0.03, 11.06], [-3.1, 3.76, 11.07], [-4.65, 5.67, 11.95], [-4.65, 2.66, 11.95], [-4.65, 1.12, 11.95], [-6.2, 1.89, 12.85], [-6.2, 4.9, 12.85], [-6.2, 6.44, 12.85], [-4.65, 0.0, 13.74], [-4.65, 3.78, 13.74], [-3.1, 5.67, 14.64], [-3.1, 2.66, 14.64], [-3.1, 1.12, 14.64], [-4.65, 1.89, 15.53], [-4.65, 4.9, 15.53], [-4.65, 6.44, 15.53], [-3.1, 0.0, 16.43], [-3.1, 3.78, 16.43], [-4.65, 5.67, 17.32], [-4.65, 2.66, 17.32], [-4.65, 1.12, 17.32], [-6.19, 1.89, 18.2], [-6.2, 4.91, 18.23], [-6.2, 6.44, 18.23], [-1.56, 7.53, 19.09], [-4.65, 3.78, 19.14], [-3.12, 5.72, 19.96], [-3.11, 2.66, 20.1], [-3.08, 1.13, 20.11], [-4.66, 1.81, 20.92], [-4.67, 4.86, 20.93], [-4.62, 6.38, 20.93], [-3.08, 7.55, 21.82], [-6.35, 3.88, 21.71], [-4.88, 1.28, 22.78], [-4.05, 0.13, 23.26], [-6.57, 1.62, 23.99], [-1.54, 5.67, 6.81], [-3.09, 4.9, 7.53], [-3.09, 6.44, 7.52], [-1.55, 0.04, 8.49], [-1.56, 3.74, 8.5], [0.0, 5.67, 9.31], [-0.0, 2.65, 9.24], [0.0, 1.13, 9.24], [-1.55, 1.89, 10.14], [-1.55, 4.91, 10.18], [-1.55, 6.43, 10.18], [0.0, 0.03, 11.06], [-0.0, 3.76, 11.07], [-1.55, 5.67, 11.95], [-1.55, 2.66, 11.95], [-1.55, 1.12, 11.95], [-3.1, 1.89, 12.85], [-3.1, 4.9, 12.85], [-3.1, 6.44, 12.85], [-1.55, 0.0, 13.74], [-1.55, 3.78, 13.74], [0.0, 5.67, 14.64], [0.0, 2.66, 14.64], [0.0, 1.12, 14.64], [-1.55, 1.89, 15.53], [-1.55, 4.9, 15.53], [-1.55, 6.44, 15.53], [0.0, 0.0, 16.43], [0.0, 3.78, 16.43], [-1.55, 5.67, 17.32], [-1.55, 2.66, 17.32], [-1.55, 1.12, 17.32], [-3.1, 1.89, 18.26], [-3.11, 4.91, 18.19], [-3.11, 6.44, 18.18], [-1.54, 0.01, 19.15], [-1.55, 3.82, 19.1], [0.03, 5.64, 19.95], [-0.01, 2.66, 20.0], [-0.04, 1.13, 20.03], [-1.55, 1.98, 20.95], [-1.52, 4.91, 20.79], [-1.57, 6.42, 20.75], [-0.11, 7.17, 21.68], [-3.02, 4.16, 21.68], [-2.38, 3.55, 23.32], [-1.36, 2.59, 22.83], [-3.16, 1.86, 23.42], [1.56, 5.67, 6.81], [0.01, 4.9, 7.53], [0.01, 6.44, 7.52], [-7.75, 0.04, 8.49], [-7.76, 3.74, 8.5], [-6.2, 5.67, 9.31], [-6.2, 2.65, 9.24], [-6.2, 1.13, 9.24], [-7.75, 1.89, 10.14], [1.55, 4.91, 10.18], [1.55, 6.43, 10.18], [-6.2, 0.03, 11.06], [-6.2, 3.76, 11.07], [1.55, 5.67, 11.95], [-7.75, 2.66, 11.95], [-7.75, 1.12, 11.95], [0.0, 1.89, 12.85], [0.0, 4.9, 12.85], [0.0, 6.44, 12.85], [-7.75, 0.0, 13.74], [1.55, 3.78, 13.74], [-6.2, 5.67, 14.64], [-6.2, 2.66, 14.64], [-6.2, 1.12, 14.64], [-7.75, 1.89, 15.53], [1.55, 4.9, 15.53], [1.55, 6.44, 15.53], [-6.2, 0.0, 16.43], [-6.2, 3.78, 16.43], [1.55, 5.67, 17.32], [-7.75, 2.66, 17.32], [-7.75, 1.12, 17.32], [-0.01, 1.89, 18.22], [0.01, 4.91, 18.18], [0.01, 6.44, 18.19], [-4.65, 7.55, 19.1], [-7.74, 3.79, 19.09], [-6.2, 5.67, 20.02], [-6.16, 2.65, 19.99], [-6.19, 1.12, 19.98], [-7.74, 1.88, 20.83], [1.53, 4.96, 20.94], [1.57, 6.48, 20.95], [-6.02, 7.43, 21.71], [0.01, 3.85, 21.74], [-7.62, 2.64, 22.54], [-7.81, 1.12, 22.56], [0.33, 2.12, 23.68], [-0.81, 0.94, 43.26], [-5.24, 0.43, 43.64], [-3.92, 0.19, 42.51], [-2.95, 1.75, 42.63], [-6.19, 5.58, 42.59], [-5.35, 3.42, 42.34], [0.82, 6.72, 42.15], [2.42, 6.18, 41.01], [-0.16, 0.4, 41.05], [-4.77, 0.29, 40.88], [-2.34, 1.82, 39.9], [-5.58, 5.24, 39.97], [-5.49, 0.98, 39.16], [-4.76, 2.59, 39.13], [1.39, 6.37, 39.18], [-8.53, 0.36, 38.3], [-0.93, 7.47, 38.3], [0.75, 7.01, 37.41], [-1.72, 1.1, 37.41], [-4.79, 4.83, 37.4], [-3.88, 2.63, 36.54], [2.17, 5.96, 36.54], [-5.45, 5.49, 35.65], [-4.82, 7.15, 35.65], [-0.14, 7.1, 35.64], [-0.78, 1.12, 34.78], [-5.58, 0.66, 34.78], [-3.9, 0.2, 33.89], [-3.27, 1.85, 33.89], [-6.34, 5.58, 33.88], [-5.43, 3.39, 33.02], [0.62, 6.71, 33.02], [2.3, 6.25, 32.13], [-0.17, 0.34, 32.13], [-4.79, 0.29, 32.12], [-2.33, 1.87, 31.25], [-5.58, 5.2, 31.26], [-5.45, 0.96, 30.37], [-4.82, 2.61, 30.37], [1.41, 6.34, 30.36], [-8.57, 0.35, 29.49], [-0.9, 7.45, 29.51], [0.7, 6.95, 28.63], [-1.68, 1.04, 28.51], [-6.26, 1.03, 28.6], [-4.1, 2.68, 27.72], [2.18, 5.93, 27.79], [-5.54, 5.56, 26.63], [-4.8, 7.2, 26.94], [-0.08, 7.03, 26.78], [-0.92, 0.91, 26.18], [-5.68, 0.78, 25.81], [-4.12, 0.14, 25.27], [-3.13, 1.68, 25.24], [-6.52, 5.83, 25.19], [0.74, 4.72, 43.26], [-3.68, 4.21, 43.64], [-2.37, 3.97, 42.51], [-1.4, 5.53, 42.63], [-7.74, 1.8, 42.59], [-3.8, 7.2, 42.34], [-0.73, 2.94, 42.15], [0.87, 2.4, 41.01], [1.39, 4.18, 41.05], [-3.22, 4.07, 40.88], [-0.79, 5.6, 39.9], [-7.13, 1.46, 39.97], [-3.94, 4.76, 39.16], [-3.21, 6.37, 39.13], [-0.16, 2.59, 39.18], [-6.98, 4.14, 38.3], [-2.48, 3.69, 38.3], [-0.8, 3.23, 37.41], [-0.17, 4.88, 37.41], [-6.34, 1.05, 37.4], [-2.33, 6.41, 36.54], [0.62, 2.17, 36.54], [-7.0, 1.71, 35.65], [-6.37, 3.37, 35.65], [-1.69, 3.32, 35.64], [0.77, 4.9, 34.78], [-4.03, 4.44, 34.78], [-2.35, 3.98, 33.89], [-1.72, 5.63, 33.89], [-7.89, 1.8, 33.88], [-3.88, 7.17, 33.02], [-0.93, 2.93, 33.02], [0.75, 2.47, 32.13], [1.38, 4.12, 32.13], [-3.24, 4.07, 32.12], [-0.78, 5.66, 31.25], [-7.13, 1.42, 31.26], [-3.9, 4.74, 30.37], [-3.27, 6.39, 30.37], [-0.14, 2.56, 30.36], [-6.96, 4.14, 29.45], [-2.45, 3.68, 29.49], [-0.82, 3.23, 28.64], [-0.12, 4.86, 28.6], [-4.69, 4.82, 28.62], [-2.61, 6.41, 27.85], [0.64, 2.18, 27.86], [-7.15, 1.75, 26.77], [-6.34, 3.4, 26.91], [-1.53, 3.36, 26.72], [0.86, 4.76, 26.04], [-3.97, 4.57, 25.9], [-2.38, 4.11, 25.24], [-1.5, 5.65, 25.02], [-8.08, 2.03, 25.27]], "largest_force_eV_per_A": 0.034}, "notes_on_the_results": {"warnings": ["The joined cell has rearranged, moving an atom of O in LiO by 1.5 Å, and another search could end elsewhere."]}, "run_times": ["structure search with the learned potential PET-MAD and D3 (254 atoms): 1,161 s on 16 vCPUs (AMD EPYC).", "r²SCAN+rVV10 potentials and edges of a bulk crystal in our DFT code, 2 runs (5 to 8 atoms): 4 s each on 16 vCPUs (AMD EPYC).", "HSE06 band edges of a bulk crystal in our DFT code, 2 runs (5 to 8 atoms): 3 to 10 s each on 16 vCPUs (AMD EPYC).", "r²SCAN+rVV10 relaxation of a slab in our DFT code, 5 runs (110 to 254 atoms): 67 to 612 s each on 16 vCPUs (AMD EPYC).", "r²SCAN+rVV10 single point of a slab in our DFT code, 2 runs (254 atoms): 180 to 421 s each on 60 vCPUs (AMD EPYC, Intel Xeon).", "r²SCAN+rVV10 single point of a slab in our DFT code, 3 runs (110 to 144 atoms): 80 to 137 s each on 16 vCPUs (AMD EPYC)."]}